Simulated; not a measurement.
{"formula": "Pd2As2O7", "space_group": "C2/c", "property": "orbital make-up of the electronic states", "method": {"name": "r²SCAN, with Löwdin's projections of the states", "program": "our DFT code", "known_error": "In our tests on 61 crystals, our DFT code and VASP agreed within 0.05 eV on a centre and 1 point on a share nine times in ten, but another choice of orbitals often changes a share by 10 to 60% of itself, and typically moves a centre by 0.1 eV, or by 0.3 for an early metal's d and 0.7 for a metal's p."}, "notes": ["Our DFT code projects the states on free atoms' orbitals, made orthogonal by Löwdin's method, and our own script averages over energy, so counts and shares are approximate.", "A shell's centre is the mean energy of the middle 80% of its filled states, over all its element's atoms, and its marks are the means around their 10% and 90% points. Its count includes its share of the bonds, so a formally empty shell has one too.", "What a shell has below the lowest energy that is counted, as in the 2s bands of N, O and F, is left out, so its count can be short.", "Energies are from the valence-band top, and states are counted down to −12 eV, or −17 for As 4s. A shell may have gaps between its marks, so its centre is a mean and needn't be a level. Weight in a distant band can pull a mark far out, and the centre too.", "The shares of the highest filled and the lowest empty state are means over any states that are degenerate with them. Those within 0.3 eV can differ, since a flatter band nearby can outweigh that state.", "The rest of the states lies in shells that aren't named, such as most elements' outer s, or in no orbital, as between the atoms. Most metals' empty p shells aren't projected on, so their neighbours' counts and shares take in part of that weight.", "The remaining notes are on the crystal's structure and ground state.", "In our tests on compounds of Rh, Ir, Pd, Pt or Au with oxygen or a halogen, the gap in r²SCAN was typically 30 to 50% narrower than HSE06's, which may itself be too wide."], "structure": {"cell": {"a": 13.492, "b": 5.304, "c": 8.381, "beta": 97.05}, "sites": [["Pd", "4a", 0, 0, 0], ["Pd", "4c", 0.25, 0.25, 0], ["As", "8f", 0.1136, 0.3854, 0.266], ["O", "4e", 0, 0.5507, 0.25], ["O", "8f", 0.1101, 0.2593, 0.0751], ["O", "8f", 0.1147, 0.1767, 0.4152], ["O", "8f", 0.2016, 0.394, 0.7838]], "relaxed_in": "r²SCAN", "starting_structure": "a guess, made by putting other elements into another crystal's structure, and relaxing or resizing it with learned potentials"}, "values": {"filled_shells": {"Pd 4d": {"electrons_per_atom": 8.5, "centre_eV": -1.5, "lower_mark_eV": -5.4, "upper_mark_eV": -0.2}, "As 4s": {"electrons_per_atom": 0.6, "centre_eV": -10.21, "lower_mark_eV": -11.2, "upper_mark_eV": -5.9}, "As 4p": {"electrons_per_atom": 1.2, "centre_eV": -6.38, "lower_mark_eV": -8.1, "upper_mark_eV": -2.8}, "O 2p": {"electrons_per_atom": 4.9, "centre_eV": -4.29, "lower_mark_eV": -7.7, "upper_mark_eV": -1.7}}, "shares_within_0.3_eV_of_the_valence_band_top_percent": {"Pd 4d": 72, "O 2p": 22, "As 4p": 1, "the rest": 6}, "shares_within_0.3_eV_of_the_conduction_band_bottom_percent": {"Pd 4d": 58, "O 2p": 26, "As 4p": 3, "As 4s": 1, "the rest": 12}, "shares_of_the_highest_filled_state_percent": {"Pd 4d": 73, "O 2p": 21, "the rest": 6}, "shares_of_the_lowest_empty_state_percent": {"Pd 4d": 58, "O 2p": 24, "As 4p": 4, "As 4s": 1, "the rest": 12}}, "ground_state": {"method": "r²SCAN", "program": "our DFT code", "energy_above_hull_meV_per_atom": 52, "magnetic_order": "none"}, "run_times": {"this_property": ["Our DFT code, r²SCAN single point with density of states (22 atoms, 75 k-points, 847-point k-mesh for the density of states): 41 s on 16 vCPUs (AMD EPYC)."]}}